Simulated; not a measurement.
{"series": "Single impacts of Ar at 25 eV on amorphous SiO₂, along the normal, aimed at a point 0.1 Å from the middle of the widest gap between the top atoms", "what_changes": "the surface's ending or coverage, and with it the atoms at the aim", "about": "These values are gathered from the members' own records, and the series may have further members that aren't given here. A pair of members is compared in the methods that have both. The methods disagree on it if two put it in opposite orders, each by more than any stated margin, and it's otherwise too close to tell if one is within that margin. Signs are counted likewise. A percentage is null where the mean size is within the margin. Agreement between methods doesn't show that they're right.", "quantities": [{"quantity": "the share of its energy that the projectile takes away, in %", "methods_and_checks": ["Each value is from one trajectory of a neutral atom into a slab at rest, by Born–Oppenheimer dynamics in VASP in the functional that is named. It hasn't been checked against measurements. The periodic cells are small, which can change what leaves and the damage. Such cells were tested against much larger ones with Ar, on a learned potential. Where either cell lost an atom off its top, both lost as many in about 70%. The counts of broken bonds differed by 28% of their mean. Bonds are judged by distance."], "members": [{"member": "a rearranged form of amorphous SiO₂ with F", "note": "In r²SCAN: The Ar is reflected, and keeps 0.55 eV (2.2% of its energy). Nothing else leaves within 554 fs. Once relaxed, atoms of the slab that have moved by over 1 Å: 1 Si and 2 O (the deepest began 6.3 Å beneath the host's top), of which 1 took a like atom's place. The furthest move is 1.94 Å. Bonds between its remaining atoms that are broken: 2 Si–O. New ones: 2 Si–O (1.59 to 1.86 Å). Its own record lists a doubt.", "r²SCAN": 2.2}, {"member": "amorphous SiO₂ with 1.4 free OH per nm²", "note": "In r²SCAN: The Ar is reflected, and keeps 3.84 eV (15.4% of its energy). Nothing else leaves within 322 fs. No bond is left broken or new. Its own record lists a doubt.", "r²SCAN": 15.4}, {"member": "amorphous SiO₂ with 4.1 Si–CH₃ per nm²", "note": "In r²SCAN: The Ar is reflected, and keeps 1.23 eV (4.9% of its energy). Nothing else leaves within 661 fs. No bond is left broken or new. Its own record lists a doubt.", "r²SCAN": 4.9, "PBEsol": 4.9, "RPBE": 7.8}]}, {"quantity": "the projectile's greatest depth beneath the top layer of Si atoms, in Å", "methods_and_checks": ["Each value is from one trajectory of a neutral atom into a slab at rest, by Born–Oppenheimer dynamics in VASP in the functional that is named. It hasn't been checked against measurements. That layer's height is the one above which the slab at rest has about one such atom per 30 Å²."], "members": [{"member": "a rearranged form of amorphous SiO₂ with F", "note": "Its highest Si, which is bonded to 3 O and 1 F, lies 1.1 Å above that layer, and its highest atom of any kind 2.3 Å. Its own record lists a doubt.", "r²SCAN": 1.48}, {"member": "amorphous SiO₂ with 1.4 free OH per nm²", "note": "Its highest Si, which is bonded to 4 O, lies 0.7 Å above that layer, and its highest atom of any kind 1.8 Å. Its own record lists a doubt.", "r²SCAN": 1.87}, {"member": "amorphous SiO₂ with 4.1 Si–CH₃ per nm²", "note": "Its highest Si, which is bonded to 1 C and 3 O, lies 0.6 Å above that layer, and its highest atom of any kind 2.8 Å. Its own record lists a doubt.", "r²SCAN": 1.77, "PBEsol": 2.0, "RPBE": 1.99}]}, {"quantity": "the greatest kinetic energy of any of the slab's atoms, in eV", "methods_and_checks": ["Each value is from one trajectory of a neutral atom into a slab at rest, by Born–Oppenheimer dynamics in VASP in the functional that is named. It hasn't been checked against measurements."], "members": [{"member": "a rearranged form of amorphous SiO₂ with F", "note": "Its own record lists a doubt.", "r²SCAN": 5.77}, {"member": "amorphous SiO₂ with 1.4 free OH per nm²", "note": "Its own record lists a doubt.", "r²SCAN": 8.01}, {"member": "amorphous SiO₂ with 4.1 Si–CH₃ per nm²", "note": "Its own record lists a doubt.", "r²SCAN": 5.36, "PBEsol": 5.56, "RPBE": 4.1}]}, {"quantity": "the potential energy at the step with the greatest force on the projectile, in eV", "methods_and_checks": ["Single points in VASP on structures from one r²SCAN trajectory for each member, counted from the slab at rest and the projectile far away. All the methods share those structures, and what an impact leaves is partly chance, so their agreement doesn't make a jump between members a trend. No such energy has been checked against a measurement."], "members": [{"member": "a rearranged form of amorphous SiO₂ with F", "note": "Its own record lists a doubt.", "r²SCAN": 12.65, "r²SCAN+rVV10": 12.4, "PBEsol": 11.79, "RPBE": 12.96}, {"member": "amorphous SiO₂ with 1.4 free OH per nm²", "note": "Its own record lists a doubt.", "r²SCAN": 8.14, "r²SCAN+rVV10": 7.96, "PBEsol": 7.61, "RPBE": 8.69}, {"member": "amorphous SiO₂ with 4.1 Si–CH₃ per nm²", "note": "Its own record lists a doubt.", "r²SCAN": 11.81, "r²SCAN+rVV10": 11.62, "PBEsol": 11.24, "RPBE": 12.57}], "agreement": {"margin": 0.2, "all methods": {"on_each_member's_sign": {"agree": 3, "disagree": 0}, "on_each_pair's_order": {"agree": 3, "disagree": 0}}, "r²SCAN+rVV10 against r²SCAN": {"on_each_member's_sign": {"agree": 3, "disagree": 0}, "on_each_pair's_order": {"agree": 3, "disagree": 0}, "mean_difference": -0.207, "mean_absolute_difference_as_percent_of_the_mean_size": 1.9, "mean_absolute_difference_in_changes_between_members_as_percent_of_their_mean_size": 1.6}, "PBEsol against r²SCAN": {"on_each_member's_sign": {"agree": 3, "disagree": 0}, "on_each_pair's_order": {"agree": 3, "disagree": 0}, "mean_difference": -0.653, "mean_absolute_difference_as_percent_of_the_mean_size": 6.0, "mean_absolute_difference_in_changes_between_members_as_percent_of_their_mean_size": 7.3}, "RPBE against r²SCAN": {"on_each_member's_sign": {"agree": 3, "disagree": 0}, "on_each_pair's_order": {"agree": 3, "disagree": 0}, "mean_difference": 0.54, "mean_absolute_difference_as_percent_of_the_mean_size": 5.0, "mean_absolute_difference_in_changes_between_members_as_percent_of_their_mean_size": 10.0}}}]}